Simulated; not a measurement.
{"formula": "Ba6N2Te3", "space_group": "R-3c", "property": "infrared spectrum", "method": {"name": "r²SCAN+rVV10, from the harmonic vibrations at Γ and the Born charges, with the response to a field in r²SCAN", "program": "dft", "known_error": "In our tests of r²SCAN on 200 measured infrared and Raman lines of 41 crystals, half of the frequencies were within 1.6% and nine in ten within 7%, soft ones worst, but no intensity was compared with a measurement."}, "notes": ["By symmetry, the optical modes are 4A1g + 10Eg, seen in Raman spectra alone; 6A2u + 11Eu, seen in infrared spectra alone; and 5A1u + 6A2g, seen in neither.", "Only a few kinds of bond are examined in naming a mode's motion, so it may also stretch others.", "The lines are at their harmonic, transverse frequencies. Stability away from Γ wasn't calculated. Intensities are areas, averaged over directions and for a mole of the formula as it's written. A relative one has the largest as 100, and is null where symmetry forbids the line. Brackets give the direction of the field that is absorbed. Only the main shares of the kinetic energy are given.", "The values leave out spin–orbit coupling.", "The remaining notes are on the crystal's structure and ground state.", "The gap in r²SCAN+rVV10 is typically 20 to 30% too narrow, by our tests."], "caution": "Some of these results are doubtful; see the notes after them.", "values": {"infrared_active_lines": 17, "strongest_line_cm-1": 316, "its_intensity_km_per_mol": 3465, "total_intensity_km_per_mol": 7853, "highest_polar_longitudinal_frequency_cm-1": 389, "lines": [{"frequency_cm-1": 40, "symmetry": "Eg", "relative_intensity": null, "raman_active": true, "kinetic_energy": "Ba 74%, Te 25%"}, {"frequency_cm-1": 49, "symmetry": "Eg", "relative_intensity": null, "raman_active": true, "kinetic_energy": "Ba 93%"}, {"frequency_cm-1": 50, "symmetry": "A1g", "relative_intensity": null, "raman_active": true, "kinetic_energy": "Ba 77%, Te 23%"}, {"frequency_cm-1": 54, "symmetry": "A2u (∥ c)", "relative_intensity": 0, "raman_active": false, "kinetic_energy": "Ba 84%, Te 16%"}, {"frequency_cm-1": 54, "symmetry": "A2g", "relative_intensity": null, "raman_active": false, "kinetic_energy": "Ba 80%, Te 20%"}, {"frequency_cm-1": 55, "symmetry": "A1u", "relative_intensity": null, "raman_active": false, "kinetic_energy": "Ba 81%, Te 19%"}, {"frequency_cm-1": 58, "symmetry": "Eu (⊥ c)", "relative_intensity": 0, "raman_active": false, "kinetic_energy": "Ba 96%"}, {"frequency_cm-1": 63, "symmetry": "Eu (⊥ c)", "relative_intensity": 0, "raman_active": false, "kinetic_energy": "Ba 86%"}, {"frequency_cm-1": 65, "symmetry": "A2g", "relative_intensity": null, "raman_active": false, "kinetic_energy": "Te 69%, Ba 31%"}, {"frequency_cm-1": 66, "symmetry": "Eu (⊥ c)", "relative_intensity": 0, "raman_active": false, "kinetic_energy": "Te 74%, Ba 26%"}, {"frequency_cm-1": 74, "symmetry": "Eg", "relative_intensity": null, "raman_active": true, "kinetic_energy": "Te 63%, Ba 37%"}, {"frequency_cm-1": 76, "symmetry": "A1g", "relative_intensity": null, "raman_active": true, "kinetic_energy": "Te 75%, Ba 25%"}, {"frequency_cm-1": 77, "symmetry": "A2u (∥ c)", "relative_intensity": 11, "raman_active": false, "kinetic_energy": "Te 60%, Ba 40%"}, {"frequency_cm-1": 77, "symmetry": "Eg", "relative_intensity": null, "raman_active": true, "kinetic_energy": "Ba 91%"}, {"frequency_cm-1": 79, "symmetry": "Eu (⊥ c)", "relative_intensity": 5, "raman_active": false, "kinetic_energy": "Te 54%, Ba 46%"}, {"frequency_cm-1": 81, "symmetry": "Eg", "relative_intensity": null, "raman_active": true, "kinetic_energy": "Te 62%, Ba 38%"}, {"frequency_cm-1": 82, "symmetry": "A1u", "relative_intensity": null, "raman_active": false, "kinetic_energy": "Ba 54%, Te 45%"}, {"frequency_cm-1": 83, "symmetry": "Eu (⊥ c)", "relative_intensity": 9, "raman_active": false, "kinetic_energy": "Ba 68%, Te 31%"}, {"frequency_cm-1": 85, "symmetry": "Eg", "relative_intensity": null, "raman_active": true, "kinetic_energy": "Te 73%, Ba 27%"}, {"frequency_cm-1": 85, "symmetry": "A2g", "relative_intensity": null, "raman_active": false, "kinetic_energy": "Ba 63%, Te 36%"}, {"frequency_cm-1": 91, "symmetry": "Eg", "relative_intensity": null, "raman_active": true, "kinetic_energy": "Ba 86%"}, {"frequency_cm-1": 93, "symmetry": "Eu (⊥ c)", "relative_intensity": 1, "raman_active": false, "kinetic_energy": "Ba 58%, Te 42%"}, {"frequency_cm-1": 96, "symmetry": "A2u (∥ c)", "relative_intensity": 0, "raman_active": false, "kinetic_energy": "Te 87%"}, {"frequency_cm-1": 98, "symmetry": "A1u", "relative_intensity": null, "raman_active": false, "kinetic_energy": "Ba 64%, Te 36%"}, {"frequency_cm-1": 101, "symmetry": "Eu (⊥ c)", "relative_intensity": 7, "raman_active": false, "kinetic_energy": "Ba 66%, Te 34%"}, {"frequency_cm-1": 101, "symmetry": "Eg", "relative_intensity": null, "raman_active": true, "kinetic_energy": "Ba 87%"}, {"frequency_cm-1": 103, "symmetry": "A2g", "relative_intensity": null, "raman_active": false, "kinetic_energy": "Te 74%, Ba 25%"}, {"frequency_cm-1": 108, "symmetry": "A2u (∥ c)", "relative_intensity": 0, "raman_active": false, "kinetic_energy": "Ba 95%"}, {"frequency_cm-1": 110, "symmetry": "Eg", "relative_intensity": null, "raman_active": true, "kinetic_energy": "Ba 64%, Te 36%"}, {"frequency_cm-1": 115, "symmetry": "Eu (⊥ c)", "relative_intensity": 2, "raman_active": false, "kinetic_energy": "Ba 82%, Te 17%"}, {"frequency_cm-1": 124, "symmetry": "A1g", "relative_intensity": null, "raman_active": true, "kinetic_energy": "Ba 99%"}, {"frequency_cm-1": 129, "symmetry": "A1u", "relative_intensity": null, "raman_active": false, "kinetic_energy": "Ba 99%"}, {"frequency_cm-1": 132, "symmetry": "A2g", "relative_intensity": null, "raman_active": false, "kinetic_energy": "Ba 98%"}, {"frequency_cm-1": 147, "symmetry": "A1g", "relative_intensity": null, "raman_active": true, "kinetic_energy": "Ba 99%"}, {"frequency_cm-1": 186, "symmetry": "A2u (∥ c)", "relative_intensity": 89, "raman_active": false, "kinetic_energy": "N 97%", "motion": "stretches Ba–N"}, {"frequency_cm-1": 214, "symmetry": "Eu (⊥ c)", "relative_intensity": 0, "raman_active": false, "kinetic_energy": "N 99%", "motion": "stretches Ba–N"}, {"frequency_cm-1": 266, "symmetry": "Eg", "relative_intensity": null, "raman_active": true, "kinetic_energy": "N 95%", "motion": "stretches Ba–N"}, {"frequency_cm-1": 290, "symmetry": "Eu (⊥ c)", "relative_intensity": 0, "raman_active": false, "kinetic_energy": "N 96%", "motion": "stretches Ba–N"}, {"frequency_cm-1": 309, "symmetry": "A2g", "relative_intensity": null, "raman_active": false, "kinetic_energy": "N 97%", "motion": "stretches Ba–N"}, {"frequency_cm-1": 316, "symmetry": "Eu (⊥ c)", "relative_intensity": 100, "raman_active": false, "kinetic_energy": "N 98%", "motion": "stretches Ba–N"}, {"frequency_cm-1": 351, "symmetry": "A1u", "relative_intensity": null, "raman_active": false, "kinetic_energy": "N 98%", "motion": "stretches Ba–N"}, {"frequency_cm-1": 387, "symmetry": "A2u (∥ c)", "relative_intensity": 0, "raman_active": false, "kinetic_energy": "N 100%", "motion": "stretches Ba–N"}]}, "structure": {"cell": {"a": 13.337, "c": 14.47}, "sites": [["Ba", "36f", 0.0311, 0.1681, 0.3788], ["N", "6a", 0, 0, 0.25], ["N", "6b", 0, 0, 0], ["Te", "18e", 0.3894, 0, 0.25]], "relaxed_in": "r²SCAN+rVV10", "starting_structure": "a guess, made by putting other elements into another crystal's structure, and relaxing or resizing it with learned potentials"}, "ground_state": {"method": "r²SCAN+rVV10", "program": "dft", "energy_above_hull_meV_per_atom": 0, "magnetic_order": "none"}, "notes_on_the_results": {"notes": ["The second strongest line, at 186 cm⁻¹, is 89% as strong as the strongest, so a small error could make them change places.", "The Born charges, as means over directions and each element's atoms, are 2.59 for Ba, −3.90 for N and −2.59 for Te. A line's dipole needn't follow from the mean Born charges, since their principal values run from −4.90 to −3.14 for N."]}, "run_times": {"this_property": ["r²SCAN+rVV10 finite-difference Γ-point phonons with their ground state (22 atoms, 3×3×3 k-mesh): 4.0 min on 16 vCPUs (Intel Xeon).", "r²SCAN DFPT permittivity and Born charges with their ground state (22 atoms, 3×3×3 k-mesh, further k-points of its own for the field's response): 74 s on 16 vCPUs (AMD EPYC).", "Together these used 84 vCPU-minutes."]}}